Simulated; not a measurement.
{"series": "Adsorption of acetone on monoclinic HfO₂(-111)", "what_changes": "how the surface is ended", "about": "These values are gathered from the members' own records, and the series may have further members that aren't given here. A pair of members is compared in the methods that have both. The methods disagree on it if two put it in opposite orders, each by more than any stated margin, and it's otherwise too close to tell if one is within that margin. Signs are counted likewise. A percentage is null where the mean size is within the margin. Agreement between methods doesn't show that they're right.", "quantities": [{"quantity": "adsorption energy, in eV", "methods_and_checks": ["Plane-wave PAW DFT, with one adsorbate in a periodic slab's cell. A learned potential proposed the poses, r²SCAN+rVV10 relaxed the best, and the other functionals took its lowest structure, which they relaxed again on metals and left as it was elsewhere, so another form may be lower in them. Each value is for the lowest structure found in which the adsorbate stays whole, counted from the clean slab and the free adsorbate, and is negative for binding. A member that reacted in every start, or in effect in its lowest structure, is missing. Reactions weren't searched for and no barrier was calculated, so a member with no remark on a lower product may be only metastable too. Members can also differ in their cell, as each one's coverage shows, and unlike surfaces in their slab's thickness and in how fully they're ended."], "members": [{"member": "bare monoclinic HfO₂(-111)", "note": "0.8 per nm²; O bonded to the surface's Hf at 1.97 Å, with 1 Hf–O bond of the slab opened", "r²SCAN+rVV10": -1.75, "rev-vdW-DF2": -1.43, "RPBE-D3": -1.15, "HSE06-D3": -1.79, "ωB97M-V": -1.71}, {"member": "fluorinated monoclinic HfO₂(-111), with 18.3 F per nm²", "note": "0.8 per nm²; O bonded to the surface's Hf at 2.17 Å, with 2 Hf–F bonds of the slab opened; counted from a metastable form of the clean slab; its class is unchecked against measurements", "r²SCAN+rVV10": -1.48, "rev-vdW-DF2": -1.23, "RPBE-D3": -0.96, "HSE06-D3": -1.49, "ωB97M-V": -1.47}, {"member": "hydroxylated monoclinic HfO₂(-111), with 2.3 terminal OH and 2.3 bridging OH per nm²", "note": "0.8 per nm²; O bonded to the surface's Hf at 2.04 Å, with 1 Hf–O bond of the slab opened; its class is unchecked against measurements", "r²SCAN+rVV10": -1.34, "rev-vdW-DF2": -1.1, "RPBE-D3": -0.83, "HSE06-D3": -1.3, "ωB97M-V": -1.36}], "agreement": {"margin": 0.05, "all methods": {"on_each_member's_sign": {"agree": 3, "disagree": 0}, "on_each_pair's_order": {"agree": 3, "disagree": 0}}, "rev-vdW-DF2 against r²SCAN+rVV10": {"on_each_member's_sign": {"agree": 3, "disagree": 0}, "on_each_pair's_order": {"agree": 3, "disagree": 0}, "mean_difference": 0.27, "mean_absolute_difference_as_percent_of_the_mean_size": 17.7, "mean_absolute_difference_in_changes_between_members_as_percent_of_their_mean_size": 19.5}, "RPBE-D3 against r²SCAN+rVV10": {"on_each_member's_sign": {"agree": 3, "disagree": 0}, "on_each_pair's_order": {"agree": 3, "disagree": 0}, "mean_difference": 0.543, "mean_absolute_difference_as_percent_of_the_mean_size": 35.7, "mean_absolute_difference_in_changes_between_members_as_percent_of_their_mean_size": 22.0}, "HSE06-D3 against r²SCAN+rVV10": {"on_each_member's_sign": {"agree": 3, "disagree": 0}, "on_each_pair's_order": {"agree": 3, "disagree": 0}, "mean_difference": -0.00333, "mean_absolute_difference_as_percent_of_the_mean_size": 2.0, "mean_absolute_difference_in_changes_between_members_as_percent_of_their_mean_size": 19.5}, "ωB97M-V against r²SCAN+rVV10": {"on_each_member's_sign": {"agree": 3, "disagree": 0}, "on_each_pair's_order": {"agree": 3, "disagree": 0}, "mean_difference": 0.01, "mean_absolute_difference_as_percent_of_the_mean_size": 1.5, "mean_absolute_difference_in_changes_between_members_as_percent_of_their_mean_size": 14.6}}}]}